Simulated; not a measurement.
{"material": "Pnma LaYO₃(100) on Pna2₁ BiInO₃(010)", "family": "junctions of semiconductors and insulators", "design": {"substrate": "BiInO3", "film": "LaYO3", "fit": 1}, "method": "One abrupt interface between two stoichiometric slabs in vacuum, at 0 K, with the film strained to the substrate. Indices are on the axes of each space group's standard setting. Each crystal was relaxed beforehand in r²SCAN+rVV10 in VASP. The learned potential PET-MAD ranked its faces and endings, and with D3 chose the arrangement, and but for magnetic metals and some other magnets set the film's thinning and inner displacements and each slab's far face, which DFT holds as they are. r²SCAN+rVV10 in our DFT code (PAW, 480 eV, dipole correction) relaxed up to 6 Å on each side of the interface, and the same atoms of each slab alone, for up to three pairs of endings. The values are those of the pair with the highest work of separation less the cost of its two cuts, which is the potential's less what the bare slabs gain in DFT. Band edges are those of the unstrained bulk crystals in HSE06, plus any spin–orbit shift, lined up by the atoms' potentials in each slab's middle, and followed to the interface along any field there. The spin–orbit shifts of BiInO₃ are HSE06's own, on that build. They're how far the whole zone's edges move, against the mean potential, when the coupling is turned on. The spin–orbit shifts of LaYO₃ are from r²SCAN in VASP.", "check_against_measurements": {"summary": "The valence offsets were compared with published measurements on 103 pairs, whatever face was measured, and the conduction offsets on 40, many of them derived from measured gaps. They were 0.91 and 0.93 eV off (root mean square). Half of the valence offsets were within 0.38 eV, but 19 missed by over 1 eV, and the worst by 3.9 eV. Sorted afterwards, those with a face that is said to be made neutral by a partly filled plane, or with a warning of a field, did no better than predicting no change, and those with a gap of over 6 eV were about 1.2 eV off. The work and the dipole are unchecked. About a fifth of the library was added after this comparison: most of its magnets, ordered alloys and semimetals, every crystal of over 24 atoms, and those with Pr, Nd or a noble gas.", "properties": {"valence offset": {"bar": "missed, with a mean error in a change of 0.92 eV, against a bar of 0.35 and 1.76 for predicting no change", "least_change_taken_as_resolved": "0.95 eV"}, "conduction offset": {"bar": "missed, with a mean error in a change of 0.70 eV, against a bar of 0.35 and 1.42 for predicting no change", "least_change_taken_as_resolved": "0.95 eV"}}}, "warnings": ["Nothing tests how far the two crystals would react in time, or whether this interface could be grown. Other faces, endings or oxygen contents can give very different values."], "caution": "Some of these results are doubtful; see the notes after them.", "substrate": {"formula": "BiInO3", "space_group": "Pna2_1", "lattice_lengths_A": [5.972, 5.618, 8.322], "face": "(010)", "cells_in_the_ending": 1, "outer_planes_before_relaxing": "O₂, O at 0.5 Å, Bi₂In₂ at 1.1 Å, O₂ at 1.9 Å", "on_the_relaxed_bare_face": "each element's outermost atom lies at a depth of 0.0 Å for O, 0.7 Å for Bi and 1.1 Å for In", "hse06_gap_eV": 3.68, "r2scan_rvv10_gap_without_spin_orbit_coupling_eV": 3.42, "spin_orbit_coupling_included": true, "bare_ionisation_energy_eV": 6.65, "bare_electron_affinity_eV": 2.98}, "film": {"formula": "LaYO3", "space_group": "Pnma", "lattice_lengths_A": [6.075, 8.487, 5.868], "face": "(100)", "cells_in_the_ending": 1, "outer_planes_before_relaxing": "O₂, LaO at 0.8 Å, Y₂ at 1.2 Å, LaO at 1.5 Å", "on_the_relaxed_bare_face": "each element's outermost atom lies at a depth of 0.0 Å for O, 0.7 Å for La and 0.8 Å for Y", "note": "The lattice lengths are the unstrained crystal's, and the bare levels the strained film's.", "hse06_gap_eV": 6.29, "r2scan_rvv10_gap_without_spin_orbit_coupling_eV": 4.99, "spin_orbit_coupling_included": true, "bare_ionisation_energy_eV": 6.58, "bare_electron_affinity_eV": 0.29}, "fit": "1 cell of LaYO₃(100) on 1 of BiInO₃(010), with [001] along [100], in 49.7 Å² and 130 atoms; the film is strained by +1.8% and −1.9% in the plane and +0.1% along its normal", "values": {"valence_offset_eV": -0.53, "conduction_offset_eV": 2.09, "work_of_separation_J_per_m2": 2.19, "shortest_distance_across_A": 2.12, "interface_dipole_eV": -0.6, "alignment": "straddling (type I), with the lower conduction edge in BiInO₃ and the higher valence edge in BiInO₃"}, "standard_errors": {}, "definitions": {"valence_offset_eV": "The film's valence edge less the substrate's.", "conduction_offset_eV": "The film's conduction edge less the substrate's.", "work_of_separation_J_per_m2": "The energy to part the interface into two relaxed slabs, with the film still strained.", "shortest_distance_across_A": "The shortest distance between an atom of the substrate and one of the film.", "interface_dipole_eV": "How far joining raises the film's levels against the substrate's, from where a common vacuum level puts them."}, "search": ["the learned potential PET-MAD, with D3's dispersion, relaxed 32 placings, and has a work of separation of 2.24 J/m² for this one", "BiInO₃ ends, before relaxing and in one cell of its face, in O₂, O at 0.5 Å, Bi₂In₂ at 1.1 Å, O₂ at 1.9 Å", "LaYO₃ ends, before relaxing and in one cell of its face, in O₂, LaO at 0.8 Å, Y₂ at 1.2 Å, LaO at 1.5 Å"], "other_endings": [], "bonding": "shortest distance across 2.12 Å (O–In, the film's atom first); contacts within 1.17 times their covalent radii and 0.7 Å of both atoms' shortest: O–In 4.0 per nm² at 2.12–2.14 Å, Y–O 4.0 per nm² at 2.34–2.35 Å, O–Bi 2.0 per nm² at 2.46 Å, La–O 4.0 per nm² at 2.61–2.65 Å", "structure": {"cell_A": [[5.972, 0.0, 0.0], [0.0, 8.322, 0.0], [0.0, 0.0, 50.4]], "symbols": "O O O Bi In In Bi O O O O O O Bi In In Bi O O O O O O Bi In In Bi O O O O O O Bi In In Bi O O O O O O Bi In In Bi O O O O O O Bi In In Bi O O O O O O Bi In In Bi O O O O O O La Y Y La O O O O O O La Y Y La O O O O O O La Y Y La O O O O O O La Y Y La O O O O O O La Y Y La O O O O O O La Y Y La O O O", "substrate_atoms": 70, "positions_from_the_learned_potential_A": [[4.52, 7.03, 6.9], [4.24, 1.94, 7.04], [5.77, 4.33, 7.42], [3.59, 3.95, 7.6], [0.15, 6.37, 7.96], [0.11, 2.24, 8.01], [3.06, 8.3, 7.57], [0.47, 0.25, 8.6], [2.16, 6.23, 8.56], [1.92, 2.89, 8.82], [4.62, 3.12, 9.49], [5.12, 6.32, 9.87], [3.4, 0.26, 9.75], [5.68, 0.03, 10.64], [2.98, 2.26, 10.56], [3.04, 6.46, 10.5], [0.4, 4.25, 10.62], [2.68, 4.47, 11.26], [0.99, 2.2, 11.46], [1.3, 7.11, 11.66], [4.21, 7.12, 12.28], [3.97, 2.22, 12.48], [5.69, 4.45, 12.73], [3.34, 4.17, 13.37], [0.0, 6.47, 13.37], [5.97, 2.31, 13.37], [2.64, 0.01, 13.38], [0.28, 0.29, 14.02], [2.01, 6.38, 14.27], [1.76, 2.96, 14.47], [4.74, 2.96, 15.09], [4.99, 6.38, 15.28], [3.26, 0.29, 15.54], [5.62, 0.01, 16.17], [2.98, 2.31, 16.18], [2.99, 6.47, 16.18], [0.35, 4.17, 16.19], [2.71, 4.45, 16.82], [0.98, 2.22, 17.08], [1.23, 7.12, 17.28], [4.21, 7.12, 17.9], [3.97, 2.22, 18.09], [5.69, 4.45, 18.35], [3.34, 4.17, 18.98], [0.0, 6.47, 18.99], [5.97, 2.31, 18.99], [2.64, 0.01, 19.0], [0.28, 0.29, 19.63], [2.01, 6.38, 19.89], [1.76, 2.96, 20.08], [4.75, 2.93, 20.73], [5.02, 6.36, 20.89], [3.31, 0.28, 21.14], [5.61, 8.31, 21.79], [2.98, 2.27, 21.79], [3.0, 6.45, 21.77], [0.33, 4.12, 21.85], [2.68, 4.44, 22.46], [0.99, 2.2, 22.69], [1.34, 7.15, 22.93], [4.23, 7.02, 23.44], [3.95, 2.2, 23.7], [5.71, 4.4, 24.08], [3.24, 4.16, 24.56], [5.94, 6.47, 24.57], [5.97, 2.23, 24.6], [2.57, 8.17, 24.7], [0.42, 0.22, 25.06], [1.97, 6.19, 25.51], [1.74, 3.0, 25.72], [2.24, 2.39, 43.5], [2.24, 6.28, 43.5], [5.33, 4.33, 43.09], [2.96, 0.17, 42.84], [0.22, 6.31, 42.64], [0.22, 2.36, 42.64], [3.13, 4.33, 42.55], [0.7, 0.17, 42.42], [4.31, 1.67, 41.5], [4.31, 7.01, 41.49], [1.13, 2.77, 40.75], [1.13, 5.9, 40.75], [3.83, 4.34, 40.09], [5.89, 0.17, 40.0], [3.05, 6.4, 39.68], [3.05, 2.27, 39.68], [0.11, 4.34, 39.32], [2.27, 0.18, 39.38], [4.85, 1.67, 38.47], [4.85, 7.0, 38.48], [1.86, 2.84, 37.8], [1.87, 5.83, 37.8], [5.21, 4.34, 36.99], [3.11, 0.17, 36.91], [0.04, 6.42, 36.62], [0.04, 2.26, 36.62], [2.94, 4.34, 36.32], [0.84, 0.17, 36.24], [4.18, 1.67, 35.44], [4.18, 7.0, 35.44], [1.2, 2.84, 34.76], [1.19, 5.84, 34.76], [3.82, 4.34, 33.95], [5.92, 0.17, 33.88], [3.02, 6.42, 33.58], [3.02, 2.26, 33.58], [0.12, 4.34, 33.28], [2.22, 0.17, 33.2], [4.85, 1.67, 32.4], [4.85, 7.0, 32.4], [1.86, 2.84, 31.72], [1.87, 5.83, 31.72], [5.25, 4.35, 30.91], [3.11, 0.19, 30.82], [0.06, 6.44, 30.52], [0.04, 2.25, 30.52], [2.94, 4.31, 30.26], [0.85, 0.19, 30.06], [4.11, 1.77, 29.42], [4.2, 7.02, 29.37], [1.25, 2.87, 28.74], [1.26, 5.85, 28.7], [3.77, 4.35, 27.92], [0.04, 0.17, 27.61], [3.09, 6.42, 27.56], [3.05, 2.27, 27.52], [0.11, 4.33, 27.29], [2.37, 0.18, 27.18], [5.05, 2.16, 26.54], [5.07, 6.54, 26.51]], "relaxed_positions_A": [[4.52, 7.03, 6.9], [4.24, 1.94, 7.04], [5.77, 4.33, 7.42], [3.59, 3.95, 7.6], [0.15, 6.37, 7.96], [0.11, 2.24, 8.01], [3.06, 8.3, 7.57], [0.47, 0.25, 8.6], [2.16, 6.23, 8.56], [1.92, 2.89, 8.82], [4.62, 3.12, 9.49], [5.12, 6.32, 9.87], [3.4, 0.26, 9.75], [5.68, 0.03, 10.64], [2.98, 2.26, 10.56], [3.04, 6.46, 10.5], [0.4, 4.25, 10.62], [2.68, 4.47, 11.26], [0.99, 2.2, 11.46], [1.3, 7.11, 11.66], [4.21, 7.12, 12.28], [3.97, 2.22, 12.48], [5.69, 4.45, 12.73], [3.34, 4.17, 13.37], [0.0, 6.47, 13.37], [5.97, 2.31, 13.37], [2.64, 0.01, 13.38], [0.28, 0.29, 14.02], [2.01, 6.38, 14.27], [1.76, 2.96, 14.47], [4.74, 2.96, 15.09], [4.99, 6.38, 15.28], [3.26, 0.29, 15.54], [5.62, 0.01, 16.17], [2.98, 2.31, 16.18], [2.99, 6.47, 16.18], [0.35, 4.17, 16.19], [2.71, 4.45, 16.82], [0.98, 2.22, 17.08], [1.23, 7.12, 17.28], [4.21, 7.12, 17.9], [3.97, 2.22, 18.09], [5.69, 4.45, 18.35], [3.34, 4.17, 18.98], [0.0, 6.47, 18.99], [5.97, 2.31, 18.99], [2.64, 0.01, 19.0], [0.28, 0.29, 19.63], [2.01, 6.38, 19.89], [1.76, 2.96, 20.08], [4.74, 2.95, 20.71], [5.01, 6.36, 20.89], [3.3, 0.28, 21.13], [5.62, 8.3, 21.8], [2.98, 2.27, 21.79], [3.0, 6.46, 21.77], [0.32, 4.12, 21.85], [2.68, 4.44, 22.46], [0.98, 2.21, 22.68], [1.32, 7.15, 22.91], [4.23, 7.03, 23.43], [3.95, 2.21, 23.69], [5.72, 4.4, 24.07], [3.23, 4.16, 24.55], [5.93, 6.47, 24.57], [5.96, 2.23, 24.6], [2.56, 8.18, 24.71], [0.41, 0.23, 25.05], [1.96, 6.2, 25.5], [1.75, 3.0, 25.71], [2.25, 2.39, 43.5], [2.24, 6.28, 43.5], [5.33, 4.34, 43.09], [2.96, 0.17, 42.84], [0.22, 6.31, 42.64], [0.23, 2.36, 42.64], [3.13, 4.34, 42.56], [0.7, 0.17, 42.42], [4.31, 1.67, 41.5], [4.32, 7.01, 41.49], [1.13, 2.77, 40.75], [1.13, 5.9, 40.75], [3.83, 4.34, 40.09], [5.89, 0.17, 40.0], [3.06, 6.41, 39.68], [3.05, 2.27, 39.68], [0.11, 4.34, 39.32], [2.27, 0.18, 39.38], [4.85, 1.67, 38.47], [4.85, 7.0, 38.48], [1.86, 2.84, 37.8], [1.87, 5.84, 37.8], [5.21, 4.34, 36.99], [3.11, 0.18, 36.91], [0.04, 6.42, 36.62], [0.04, 2.26, 36.62], [2.94, 4.34, 36.32], [0.84, 0.18, 36.24], [4.18, 1.68, 35.44], [4.18, 7.0, 35.44], [1.2, 2.84, 34.76], [1.2, 5.84, 34.76], [3.82, 4.34, 33.95], [5.93, 0.18, 33.88], [3.03, 6.42, 33.58], [3.02, 2.26, 33.58], [0.12, 4.34, 33.28], [2.23, 0.18, 33.2], [4.85, 1.67, 32.4], [4.85, 7.0, 32.4], [1.86, 2.84, 31.72], [1.87, 5.84, 31.72], [5.25, 4.35, 30.88], [3.11, 0.19, 30.83], [0.06, 6.44, 30.53], [0.04, 2.24, 30.53], [2.95, 4.31, 30.26], [0.85, 0.19, 30.06], [4.14, 1.76, 29.41], [4.21, 7.02, 29.36], [1.25, 2.85, 28.72], [1.26, 5.85, 28.7], [3.76, 4.35, 27.9], [0.04, 0.18, 27.64], [3.09, 6.42, 27.56], [3.05, 2.27, 27.52], [0.1, 4.33, 27.3], [2.38, 0.19, 27.14], [5.04, 2.16, 26.53], [5.06, 6.55, 26.51]], "largest_force_eV_per_A": 0.077}, "notes_on_the_results": {"warnings": ["The comparison with measurements had no search of the whole zone, and took every spin–orbit shift from r²SCAN, so it doesn't test how the edges of BiInO₃ and LaYO₃ are found here."]}, "run_times": ["structure search with the learned potential PET-MAD and D3 (130 atoms): 394 s on 16 vCPUs (AMD EPYC).", "r²SCAN+rVV10 potentials and edges of a bulk crystal in our DFT code, 2 runs (20 atoms): 8 to 10 s each on 16 vCPUs (AMD EPYC).", "HSE06 band edges of a bulk crystal in our DFT code, 2 runs (20 atoms): 13 to 29 s each on 60 vCPUs (AMD EPYC).", "r²SCAN+rVV10 relaxation of a slab in our DFT code, 3 runs (60 to 130 atoms): 53 to 617 s each on 16 vCPUs (AMD EPYC, Intel Xeon).", "r²SCAN+rVV10 single point of a slab in our DFT code, 3 runs (60 to 130 atoms): 56 to 230 s each on 16 vCPUs (Intel Xeon).", "HSE06 band edges of BiInO₃, at listed points and over the zone, in our DFT code (20 atoms): 39 s on 16 vCPUs (Intel Xeon).", "HSE06 band edges of BiInO₃ over the zone, without and with spin–orbit coupling, each started from r²SCAN, in our DFT code (20 atoms): 426 s on 16 vCPUs (Intel Xeon).", "HSE06 band edges of LaYO₃, at listed points and over the zone, in our DFT code (20 atoms): 23 s on 16 vCPUs (AMD EPYC)."]}